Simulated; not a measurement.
{"material": "I-42m Zr₃GeO₈(001) on P-3m1 La₂O₂S(0001)", "family": "junctions of semiconductors and insulators", "design": {"substrate": "La2O2S", "film": "Zr3GeO8", "fit": 1}, "method": "One abrupt interface between two stoichiometric slabs in vacuum, at 0 K, with the film strained to the substrate. Indices are on the axes of each space group's standard setting. Each crystal was relaxed beforehand in r²SCAN+rVV10 in VASP. The learned potential PET-MAD ranked its faces and endings, and with D3 chose the arrangement, and but for magnetic metals and some other magnets set the film's thinning and inner displacements and each slab's far face, which DFT holds as they are. r²SCAN+rVV10 in our DFT code (PAW, 480 eV, dipole correction) relaxed up to 6 Å on each side of the interface, and the same atoms of each slab alone, for up to three pairs of endings. The values are those of the pair with the highest work of separation less the cost of its two cuts, which is the potential's less what the bare slabs gain in DFT. Band edges are those of the unstrained bulk crystals in HSE06, plus any spin–orbit shift from r²SCAN in VASP, lined up by the atoms' potentials in each slab's middle, and followed to the interface along any field there.", "check_against_measurements": {"summary": "The valence offsets were compared with published measurements on 103 pairs, whatever face was measured, and the conduction offsets on 40, many of them derived from measured gaps. They were 0.91 and 0.93 eV off (root mean square). Half of the valence offsets were within 0.38 eV, but 19 missed by over 1 eV, and the worst by 3.9 eV. Sorted afterwards, those with a face that is said to be made neutral by a partly filled plane, or with a warning of a field, did no better than predicting no change, and those with a gap of over 6 eV were about 1.2 eV off. The work and the dipole are unchecked. About a fifth of the library was added after this comparison: most of its magnets, ordered alloys and semimetals, every crystal of over 24 atoms, and those with Pr, Nd or a noble gas.", "properties": {"valence offset": {"bar": "missed, with a mean error in a change of 0.92 eV, against a bar of 0.35 and 1.76 for predicting no change", "least_change_taken_as_resolved": "0.95 eV"}, "conduction offset": {"bar": "missed, with a mean error in a change of 0.70 eV, against a bar of 0.35 and 1.42 for predicting no change", "least_change_taken_as_resolved": "0.95 eV"}}}, "known_limit": "Our DFT code often warns that a k-mesh, which is shifted off Γ, lacks the crystal's symmetry. For 107 bulk crystals with that warning, the HSE06 gaps were within 0.1 eV of VASP's. Its effect on the slabs is untested.", "warnings": ["Nothing tests how far the two crystals would react in time, or whether this interface could be grown. Other faces, endings or oxygen contents can give very different values."], "caution": "Some of these results are doubtful; see the notes after them.", "substrate": {"formula": "La2O2S", "space_group": "P-3m1", "lattice_lengths_A": [4.042, 4.042, 6.931], "face": "(0001)", "cells_in_the_ending": 1, "outer_planes_before_relaxing": "O, La at 0.6 Å, S at 2.6 Å", "on_the_relaxed_bare_face": "each element's outermost atom lies at a depth of 0.0 Å for O, 0.6 Å for La and 2.5 Å for S", "hse06_gap_eV": 4.08, "r2scan_rvv10_gap_without_spin_orbit_coupling_eV": 3.34, "spin_orbit_coupling_included": true, "bare_ionisation_energy_eV": 5.58, "bare_electron_affinity_eV": 1.49}, "film": {"formula": "Zr3GeO8", "space_group": "I-42m", "lattice_lengths_A": [5.009, 5.009, 10.454], "face": "(001)", "cells_in_the_ending": 1, "outer_planes_before_relaxing": "O₂, Zr₂ at 1.0 Å, O₂ at 1.9 Å, O₂ at 2.6 Å", "on_the_relaxed_bare_face": "each element's outermost atom lies at a depth of 0.0 Å for O, 0.9 Å for Zr and 3.8 Å for Ge", "note": "The lattice lengths are the unstrained crystal's, and the bare levels the strained film's.", "hse06_gap_eV": 5.72, "r2scan_rvv10_gap_without_spin_orbit_coupling_eV": 4.58, "spin_orbit_coupling_included": true, "bare_ionisation_energy_eV": 8.47, "bare_electron_affinity_eV": 2.76}, "fit": "3 cells of Zr₃GeO₈(001) on 5 of La₂O₂S(0001), with [1-10] along [1-100], in 70.8 Å² and 219 atoms; the film is strained by −1.2% and −4.9% in the plane and +2.5% along its normal", "values": {"valence_offset_eV": -1.32, "conduction_offset_eV": 0.32, "work_of_separation_J_per_m2": 1.43, "shortest_distance_across_A": 2.16, "interface_dipole_eV": 1.58, "alignment": "straddling (type I), with the lower conduction edge in La₂O₂S and the higher valence edge in La₂O₂S"}, "standard_errors": {"valence_offset_eV": 0.06, "conduction_offset_eV": 0.06, "interface_dipole_eV": 0.06}, "definitions": {"valence_offset_eV": "The film's valence edge less the substrate's.", "conduction_offset_eV": "The film's conduction edge less the substrate's.", "work_of_separation_J_per_m2": "The energy to part the interface into two relaxed slabs, with the film still strained.", "shortest_distance_across_A": "The shortest distance between an atom of the substrate and one of the film.", "interface_dipole_eV": "How far joining raises the film's levels against the substrate's, from where a common vacuum level puts them.", "standard_errors": "Rough allowances for tied endings, a field in a slab, charge in r²SCAN's bands or a semimetal's gap on the k-mesh. They aren't statistical, and leave out the method's own error."}, "search": ["the learned potential PET-MAD, with D3's dispersion, relaxed 32 placings of 2 pairs of endings, and has a work of separation of 1.50 J/m² for this one", "La₂O₂S ends, before relaxing and in one cell of its face, in O, La at 0.6 Å, S at 2.6 Å", "Zr₃GeO₈ ends, before relaxing and in one cell of its face, in O₂, Zr₂ at 1.0 Å, O₂ at 1.9 Å, O₂ at 2.6 Å"], "other_endings": ["in the same DFT with Zr₃GeO₈ ending in O₂, ZrGe at 0.9 Å, O₂ at 1.9 Å, O₂ at 2.6 Å, which ranks 0.34 J/m² behind: valence offset −2.09 eV, conduction offset −0.46 eV, dipole +1.13 eV and work of separation 0.86 J/m², with a bare ionisation energy of 8.80 eV for Zr₃GeO₈ and Zr–O nearest across (its joined cell's furthest atom, of O, moved 1.90 Å; less sure, for a field in a slab and a rearranged joined cell)"], "bonding": "shortest distance across 2.16 Å (Zr–O, the film's atom first); contacts within 1.17 times their covalent radii and 0.7 Å of both atoms' shortest: Zr–O 5.7 per nm² at 2.16–2.23 Å, O–La 8.5 per nm² at 2.37–2.53 Å", "structure": {"cell_A": [[0.0, 7.002, 0.0], [-10.106, -3.501, 0.0], [0.0, 0.0, 56.0]], "symbols": "O La S La O O La S La O O La S La O O La S La O O La S La O O La S La O O La S La O O La S La O O La S La O O La S La O O La S La O O La S La O O La S La O O La S La O O La S La O O O Zr Ge O O O O Zr Zr O O O O Zr Ge O O O O Zr Zr O O O O Zr Ge O O O O Zr Zr O O O O Zr Ge O O O O Zr Zr O O O O Zr Ge O O O O Zr Zr O O O O Zr Ge O O O O Zr Zr O O O O Zr Ge O O O O Zr Zr O O O O Zr Ge O O O O Zr Zr O O O O Zr Ge O O O O Zr Zr O O O O Zr Ge O O O O Zr Zr O O O O Zr Ge O O O O Zr Zr O O O O Zr Ge O O O O Zr Zr O O", "substrate_atoms": 75, "positions_from_the_learned_potential_A": [[-8.09, 2.33, 7.41], [-6.07, 1.16, 7.98], [-8.09, 0.0, 9.95], [-8.09, 2.33, 11.9], [-6.06, 1.17, 12.54], [-8.08, 2.33, 14.32], [-6.06, 1.17, 14.95], [-8.08, 0.0, 16.89], [-8.08, 2.33, 18.83], [-6.06, 1.17, 19.47], [-8.08, 2.33, 21.25], [-6.07, 1.17, 21.9], [-8.09, 0.1, 23.79], [-8.09, 2.54, 25.86], [-6.04, 1.1, 26.43], [-4.05, 2.33, 7.41], [-2.03, 1.16, 7.98], [-4.05, 0.0, 9.95], [-4.05, 2.33, 11.9], [-2.02, 1.17, 12.54], [-4.04, 2.33, 14.32], [-2.02, 1.17, 14.95], [-4.04, 0.0, 16.89], [-4.04, 2.33, 18.83], [-2.02, 1.17, 19.47], [-4.04, 2.33, 21.25], [-2.03, 1.16, 21.89], [-4.03, -0.03, 23.84], [-4.1, 2.32, 25.81], [-2.24, 0.97, 26.74], [-6.07, -1.17, 7.41], [-4.05, 4.66, 7.98], [-6.07, 3.5, 9.95], [-6.07, -1.17, 11.9], [-4.04, 4.67, 12.54], [-6.06, -1.17, 14.32], [-4.04, 4.67, 14.95], [-6.06, 3.5, 16.89], [-6.06, -1.17, 18.83], [-4.04, 4.67, 19.47], [-6.06, -1.17, 21.25], [-4.04, 4.66, 21.89], [-6.02, 3.49, 23.8], [-6.11, -1.18, 25.75], [-3.82, 4.47, 26.74], [-0.01, 2.33, 7.41], [-8.09, -2.34, 7.98], [-0.0, 0.0, 9.95], [-0.01, 2.33, 11.9], [-8.08, -2.33, 12.54], [-0.0, 2.33, 14.32], [-8.08, -2.33, 14.95], [0.0, 0.0, 16.89], [-0.0, 2.33, 18.83], [-8.08, -2.33, 19.47], [-0.0, 2.33, 21.25], [-8.09, -2.33, 21.9], [-0.05, -0.01, 23.8], [-10.07, -1.17, 25.74], [-8.09, -2.21, 25.89], [-2.03, 5.83, 7.41], [-0.01, 4.66, 7.98], [-2.03, 3.5, 9.95], [-2.03, 5.83, 11.9], [-0.0, 4.67, 12.54], [-2.02, 5.83, 14.32], [-0.0, 4.67, 14.95], [-2.02, 3.5, 16.89], [-2.02, 5.83, 18.83], [-0.0, 4.67, 19.47], [-2.02, 5.83, 21.25], [-0.0, 4.67, 21.9], [-2.04, 3.47, 23.84], [-1.97, 5.82, 25.81], [-0.01, 4.61, 26.42], [-4.71, 0.8, 48.59], [-4.7, 4.54, 48.59], [-4.71, 2.67, 47.63], [-4.71, -0.83, 47.87], [-6.15, -0.83, 46.84], [-3.26, -0.83, 46.84], [-4.71, 4.02, 45.93], [-4.71, 1.31, 45.93], [-3.02, 4.41, 44.96], [-6.39, 4.41, 44.97], [-6.05, -0.84, 44.02], [-3.37, -0.83, 44.02], [-4.7, 4.18, 43.26], [-4.72, 1.15, 43.26], [-4.71, -0.84, 42.29], [-4.71, 2.66, 42.35], [-2.77, -0.84, 41.35], [-6.64, -0.82, 41.35], [-4.7, 0.54, 40.61], [-4.71, 4.79, 40.61], [-6.39, 4.42, 39.6], [-3.02, 4.41, 39.61], [-2.68, -0.84, 38.65], [-6.74, -0.83, 38.65], [-4.7, 0.68, 37.9], [-4.72, 4.65, 37.9], [-4.71, 2.66, 36.94], [-4.71, -0.84, 36.99], [-6.14, -0.84, 35.99], [-3.27, -0.82, 35.99], [-4.7, 4.04, 35.26], [-4.71, 1.29, 35.25], [-3.02, 4.42, 34.24], [-6.39, 4.41, 34.25], [-6.07, -0.83, 33.31], [-3.34, -0.83, 33.29], [-4.75, 4.22, 32.51], [-4.71, 1.14, 32.51], [-4.68, -0.8, 31.58], [-4.74, 2.68, 31.66], [-2.76, -0.74, 30.71], [-6.63, -0.93, 30.77], [-4.74, 0.39, 29.74], [-4.56, 4.81, 29.8], [-6.41, 4.61, 29.12], [-3.12, 3.94, 28.82], [-2.04, 5.67, 28.18], [-6.55, -0.78, 28.01], [-1.34, 4.3, 48.59], [-1.34, 1.04, 48.59], [-1.34, 6.17, 47.63], [-1.34, 2.67, 47.87], [-2.78, 2.67, 46.84], [-10.0, -0.83, 46.84], [-1.34, 0.52, 45.93], [-1.34, 4.81, 45.93], [-9.76, -2.59, 44.96], [-3.02, 0.91, 44.97], [-2.68, 2.66, 44.02], [-0.0, 2.67, 44.02], [-1.33, 0.68, 43.26], [-1.35, 4.65, 43.26], [-1.34, 2.66, 42.29], [-1.34, 6.16, 42.35], [-9.51, -0.84, 41.35], [-3.27, 2.68, 41.35], [-1.33, 4.04, 40.61], [-1.34, 1.29, 40.61], [-3.02, 0.91, 39.6], [-9.76, -2.59, 39.61], [-9.42, -0.84, 38.65], [-3.37, 2.67, 38.65], [-1.33, 4.18, 37.9], [-1.35, 1.15, 37.9], [-1.34, 6.16, 36.94], [-1.34, 2.66, 36.99], [-2.77, 2.66, 35.99], [-10.01, -0.82, 35.99], [-1.33, 0.54, 35.26], [-1.34, 4.79, 35.25], [-9.76, -2.59, 34.24], [-3.02, 0.91, 34.25], [-2.71, 2.67, 33.29], [-10.09, -0.82, 33.31], [-1.29, 0.71, 32.51], [-1.35, 4.64, 32.51], [-1.37, 2.7, 31.58], [-1.31, 6.18, 31.66], [-9.53, -0.93, 30.77], [-3.29, 2.74, 30.71], [-1.32, 3.9, 29.76], [-1.48, 1.32, 29.79], [-2.93, 0.45, 28.81], [-9.74, -2.37, 29.11], [-9.64, -0.76, 28.01], [-4.01, 2.17, 28.18], [-8.08, -2.7, 48.59], [-8.07, 1.04, 48.59], [-8.08, -0.83, 47.63], [-8.08, 2.67, 47.87], [-9.52, 2.67, 46.84], [-6.63, 2.67, 46.84], [-8.08, 0.52, 45.93], [-8.08, -2.19, 45.93], [-6.39, 0.91, 44.96], [-9.76, 0.91, 44.97], [-9.42, 2.66, 44.02], [-6.74, 2.67, 44.02], [-8.07, 0.68, 43.26], [-8.09, -2.35, 43.26], [-8.07, 2.66, 42.29], [-8.07, -0.84, 42.35], [-6.14, 2.66, 41.35], [-10.01, 2.68, 41.35], [-8.07, 4.04, 40.61], [-8.08, 1.29, 40.61], [-9.76, 0.91, 39.6], [-6.39, 0.91, 39.61], [-6.05, 2.66, 38.65], [-10.1, 2.67, 38.65], [-8.07, 4.18, 37.9], [-8.09, 1.15, 37.9], [-8.07, -0.84, 36.94], [-8.07, 2.66, 36.99], [-9.51, 2.66, 35.99], [-6.64, 2.68, 35.99], [-8.07, 0.54, 35.26], [-8.08, -2.21, 35.25], [-6.39, 0.91, 34.24], [-9.76, 0.91, 34.25], [-9.46, 2.65, 33.23], [-6.7, 2.65, 33.23], [-8.08, 0.69, 32.47], [-8.08, -2.42, 32.61], [-8.08, 2.63, 31.55], [-8.08, -0.9, 31.73], [-6.12, 2.63, 30.55], [-10.04, 2.64, 30.55], [-8.08, 4.08, 30.04], [-8.08, 1.33, 29.37], [-9.97, 1.26, 28.58], [-6.2, 1.24, 28.58], [-6.54, 3.2, 27.73], [-9.62, 3.21, 27.74]], "relaxed_positions_A": [[-8.09, 2.33, 7.41], [-6.07, 1.16, 7.98], [-8.09, 0.0, 9.95], [-8.09, 2.33, 11.9], [-6.06, 1.17, 12.54], [-8.08, 2.33, 14.32], [-6.06, 1.17, 14.95], [-8.08, 0.0, 16.89], [-8.08, 2.33, 18.83], [-6.06, 1.17, 19.47], [-8.08, 2.33, 21.25], [-6.07, 1.17, 21.89], [-8.08, 0.1, 23.81], [-8.09, 2.53, 25.84], [-6.04, 1.1, 26.43], [-4.05, 2.33, 7.41], [-2.03, 1.16, 7.98], [-4.05, 0.0, 9.95], [-4.05, 2.33, 11.9], [-2.02, 1.17, 12.54], [-4.04, 2.33, 14.32], [-2.02, 1.17, 14.95], [-4.04, 0.0, 16.89], [-4.04, 2.33, 18.83], [-2.02, 1.17, 19.47], [-4.04, 2.33, 21.25], [-2.03, 1.16, 21.88], [-4.02, -0.03, 23.86], [-4.1, 2.32, 25.8], [-2.24, 0.98, 26.76], [-6.07, -1.17, 7.41], [-4.05, 4.66, 7.98], [-6.07, 3.5, 9.95], [-6.07, -1.17, 11.9], [-4.04, 4.67, 12.54], [-6.06, -1.17, 14.32], [-4.04, 4.67, 14.95], [-6.06, 3.5, 16.89], [-6.06, -1.17, 18.83], [-4.04, 4.67, 19.47], [-6.06, -1.17, 21.25], [-4.04, 4.66, 21.88], [-6.01, 3.48, 23.81], [-6.11, -1.18, 25.72], [-3.83, 4.49, 26.76], [-0.01, 2.33, 7.41], [-8.09, -2.34, 7.98], [-0.0, 0.0, 9.95], [-0.01, 2.33, 11.9], [-8.08, -2.33, 12.54], [0.0, 2.33, 14.32], [-8.08, -2.33, 14.95], [0.0, 0.0, 16.89], [0.0, 2.33, 18.83], [-8.08, -2.33, 19.47], [0.0, 2.33, 21.25], [-8.09, -2.33, 21.89], [-0.05, -0.02, 23.81], [-10.06, -1.17, 25.72], [-8.09, -2.21, 25.89], [-2.03, 5.83, 7.41], [-0.01, 4.66, 7.98], [-2.03, 3.5, 9.95], [-2.03, 5.83, 11.9], [0.0, 4.67, 12.54], [-2.02, 5.83, 14.32], [0.0, 4.67, 14.95], [-2.02, 3.5, 16.89], [-2.02, 5.83, 18.83], [0.0, 4.67, 19.47], [-2.02, 5.83, 21.25], [0.0, 4.67, 21.89], [-2.05, 3.47, 23.86], [-1.97, 5.82, 25.8], [-0.01, 4.61, 26.43], [-4.71, 0.79, 48.59], [-4.71, 4.53, 48.59], [-4.71, 2.66, 47.63], [-4.71, -0.84, 47.87], [-6.15, -0.84, 46.84], [-3.27, -0.84, 46.84], [-4.71, 4.01, 45.93], [-4.71, 1.3, 45.93], [-3.03, 4.41, 44.96], [-6.39, 4.41, 44.97], [-6.05, -0.85, 44.02], [-3.37, -0.84, 44.02], [-4.71, 4.17, 43.26], [-4.72, 1.14, 43.26], [-4.71, -0.84, 42.29], [-4.71, 2.66, 42.35], [-2.77, -0.85, 41.35], [-6.64, -0.83, 41.35], [-4.7, 0.53, 40.61], [-4.72, 4.78, 40.61], [-6.39, 4.41, 39.6], [-3.02, 4.41, 39.61], [-2.69, -0.85, 38.65], [-6.74, -0.84, 38.65], [-4.71, 0.67, 37.91], [-4.72, 4.64, 37.9], [-4.71, 2.66, 36.94], [-4.71, -0.84, 36.99], [-6.14, -0.85, 35.99], [-3.28, -0.83, 35.99], [-4.7, 4.03, 35.26], [-4.72, 1.28, 35.25], [-3.02, 4.41, 34.24], [-6.39, 4.41, 34.25], [-6.06, -0.84, 33.32], [-3.35, -0.84, 33.3], [-4.75, 4.2, 32.52], [-4.71, 1.14, 32.52], [-4.68, -0.81, 31.57], [-4.74, 2.67, 31.66], [-2.76, -0.76, 30.71], [-6.62, -0.93, 30.77], [-4.72, 0.39, 29.75], [-4.57, 4.79, 29.81], [-6.41, 4.61, 29.1], [-3.13, 3.95, 28.81], [-2.03, 5.68, 28.19], [-6.54, -0.77, 28.02], [-1.34, 4.29, 48.59], [-1.34, 1.03, 48.59], [-1.34, 6.16, 47.63], [-1.34, 2.66, 47.87], [-2.79, 2.66, 46.84], [-10.0, -0.84, 46.84], [-1.34, 0.51, 45.93], [-1.34, 4.8, 45.93], [-9.76, -2.59, 44.96], [-3.03, 0.91, 44.97], [-2.68, 2.65, 44.02], [-0.0, 2.66, 44.02], [-1.34, 0.67, 43.26], [-1.35, 4.64, 43.26], [-1.34, 2.66, 42.29], [-1.34, 6.16, 42.35], [-9.51, -0.85, 41.35], [-3.28, 2.67, 41.35], [-1.33, 4.03, 40.61], [-1.35, 1.28, 40.61], [-3.02, 0.91, 39.6], [-9.76, -2.59, 39.61], [-9.42, -0.85, 38.65], [-3.37, 2.66, 38.65], [-1.34, 4.17, 37.91], [-1.35, 1.14, 37.9], [-1.34, 6.16, 36.94], [-1.34, 2.66, 36.99], [-2.77, 2.65, 35.99], [-10.01, -0.83, 35.99], [-1.33, 0.53, 35.26], [-1.35, 4.78, 35.25], [-9.76, -2.59, 34.24], [-3.02, 0.91, 34.25], [-2.71, 2.66, 33.3], [-10.1, -0.83, 33.32], [-1.3, 0.7, 32.52], [-1.35, 4.64, 32.52], [-1.37, 2.69, 31.57], [-1.31, 6.17, 31.66], [-9.53, -0.92, 30.77], [-3.29, 2.73, 30.71], [-1.33, 3.9, 29.76], [-1.48, 1.3, 29.8], [-2.92, 0.45, 28.81], [-9.74, -2.38, 29.1], [-9.64, -0.76, 28.01], [-4.02, 2.18, 28.19], [-8.08, -2.71, 48.59], [-8.08, 1.03, 48.59], [-8.08, -0.84, 47.63], [-8.08, 2.66, 47.87], [-9.52, 2.66, 46.84], [-6.63, 2.66, 46.84], [-8.08, 0.51, 45.93], [-8.08, -2.2, 45.93], [-6.4, 0.91, 44.96], [-9.76, 0.91, 44.97], [-9.42, 2.65, 44.02], [-6.74, 2.66, 44.02], [-8.07, 0.67, 43.26], [-8.09, -2.36, 43.26], [-8.08, 2.66, 42.29], [-8.08, -0.84, 42.35], [-6.14, 2.65, 41.35], [-10.01, 2.67, 41.35], [-8.07, 4.03, 40.61], [-8.08, 1.28, 40.61], [-9.76, 0.91, 39.6], [-6.39, 0.91, 39.61], [-6.06, 2.65, 38.65], [-10.11, 2.66, 38.65], [-8.07, 4.17, 37.91], [-8.09, 1.14, 37.9], [-8.08, -0.84, 36.94], [-8.08, 2.66, 36.99], [-9.51, 2.65, 35.99], [-6.64, 2.67, 35.99], [-8.07, 0.53, 35.26], [-8.08, -2.22, 35.25], [-6.39, 0.91, 34.24], [-9.76, 0.91, 34.25], [-9.45, 2.64, 33.24], [-6.7, 2.64, 33.24], [-8.08, 0.68, 32.48], [-8.08, -2.42, 32.62], [-8.08, 2.62, 31.53], [-8.08, -0.91, 31.72], [-6.12, 2.63, 30.56], [-10.04, 2.63, 30.56], [-8.08, 4.09, 30.05], [-8.08, 1.32, 29.38], [-9.97, 1.25, 28.58], [-6.19, 1.24, 28.58], [-6.56, 3.19, 27.74], [-9.6, 3.19, 27.75]], "largest_force_eV_per_A": 0.055}, "notes_on_the_results": {"warnings": ["The slab of Zr₃GeO₈ carries a field, by which its levels are put 0.37 eV lower at the interface than in its middle. The values are less sure for that.", "In the slab of Zr₃GeO₈, the elements' potentials have shifted from the bulk's by amounts that differ by 0.34 eV, and their mean places its edges."]}, "run_times": ["structure search with the learned potential PET-MAD and D3 (219 atoms): 1,630 s on 16 vCPUs (AMD EPYC).", "r²SCAN+rVV10 potentials and edges of a bulk crystal in our DFT code, 2 runs (5 to 12 atoms): 5 to 9 s each on 16 vCPUs (AMD EPYC, Intel Xeon).", "HSE06 band edges of a bulk crystal in our DFT code, 2 runs (5 to 12 atoms): 8 to 13 s each on 16 vCPUs (AMD EPYC).", "r²SCAN+rVV10 relaxation of a slab in our DFT code, 5 runs (75 to 219 atoms): 108 to 1,697 s each on 16 vCPUs (AMD EPYC, Intel Xeon).", "r²SCAN+rVV10 single point of a slab in our DFT code, 5 runs (75 to 219 atoms): 39 to 572 s each on 16 vCPUs (AMD EPYC, Intel Xeon)."]}